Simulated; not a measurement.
{"series": "The (0001) films of MoP (WC type) with both faces ending in Mo, with N on the upper face", "what_changes": "the thickness", "about": "These values are gathered from the members' own records, and the series may have further members that aren't given here. A pair of members is compared in the methods that have both. The methods disagree on it if two put it in opposite orders, each by more than any stated margin, and it's otherwise too close to tell if one is within that margin. Signs are counted likewise. A percentage is null where the mean size is within the margin. Agreement between methods doesn't show that they're right.", "quantities": [{"quantity": "the ballistic conductance per area along [11-20], in 1/(fΩ m²)", "methods_and_checks": ["Plane-wave DFT in VASP, for perfect, free-standing cuts through the crystal, relaxed in r²SCAN, and scaled to each other method's lattice. The cover has one atom in every 2 repeats of the bare film, or 5.5 per nm². It's perfectly ordered, so it changes the bands but scatters nothing. Its atoms lie 3.2 Å apart, in rows that are 5.6 Å apart and run at 60° to [11-20] and 30° to [1-100]. PBEsol+SOC has spin–orbit coupling. Sizes are nominal. The ballistic conductance counts the open channels at 300 K, and isn't a resistivity. It hasn't been checked against measurements."], "members": [{"member": "0.80 nm, of Mo6NP4", "note": "Of the bare film. It has moments in r²SCAN, unlike the bulk in these runs. r²SCAN tends to overestimate a metal's moments, so they may be too large or spurious. Of the bare film. The methods differ by over half on the largest moment, which is part of their spread.", "r²SCAN": 0.331, "PBEsol": 0.413, "RPBE": 0.387, "PBEsol+SOC": 0.417}, {"member": "1.11 nm, of Mo8NP6", "r²SCAN": 0.426, "PBEsol": 0.479, "RPBE": 0.459, "PBEsol+SOC": 0.463}, {"member": "1.75 nm, of Mo12NP10", "r²SCAN": 0.439, "PBEsol": 0.472, "RPBE": 0.451, "PBEsol+SOC": 0.466}, {"member": "3.02 nm, of Mo20NP18", "r²SCAN": 0.507, "PBEsol": 0.526, "RPBE": 0.518, "PBEsol+SOC": 0.515}], "agreement": {"margin": 0.02, "all methods": {"on_each_member's_sign": {"agree": 4, "disagree": 0}, "on_each_pair's_order": {"agree": 5, "disagree": 0, "too_close_to_tell": 1}}, "PBEsol against r²SCAN": {"on_each_member's_sign": {"agree": 4, "disagree": 0}, "on_each_pair's_order": {"agree": 5, "disagree": 0, "too_close_to_tell": 1}, "mean_difference": 0.0467, "mean_absolute_difference_as_percent_of_the_mean_size": 11.0, "mean_absolute_difference_in_changes_between_members_as_percent_of_their_mean_size": 38.6}, "RPBE against r²SCAN": {"on_each_member's_sign": {"agree": 4, "disagree": 0}, "on_each_pair's_order": {"agree": 5, "disagree": 0, "too_close_to_tell": 1}, "mean_difference": 0.028, "mean_absolute_difference_as_percent_of_the_mean_size": 6.6, "mean_absolute_difference_in_changes_between_members_as_percent_of_their_mean_size": 28.8}, "PBEsol+SOC against r²SCAN": {"on_each_member's_sign": {"agree": 4, "disagree": 0}, "on_each_pair's_order": {"agree": 5, "disagree": 0, "too_close_to_tell": 1}, "mean_difference": 0.0395, "mean_absolute_difference_as_percent_of_the_mean_size": 9.3, "mean_absolute_difference_in_changes_between_members_as_percent_of_their_mean_size": 45.1}}}, {"quantity": "the ballistic conductance per area along [1-100], in 1/(fΩ m²)", "methods_and_checks": ["Plane-wave DFT in VASP, for perfect, free-standing cuts through the crystal, relaxed in r²SCAN, and scaled to each other method's lattice. The cover has one atom in every 2 repeats of the bare film, or 5.5 per nm². It's perfectly ordered, so it changes the bands but scatters nothing. Its atoms lie 3.2 Å apart, in rows that are 5.6 Å apart and run at 60° to [11-20] and 30° to [1-100]. PBEsol+SOC has spin–orbit coupling. Sizes are nominal. The ballistic conductance counts the open channels at 300 K, and isn't a resistivity. It hasn't been checked against measurements."], "members": [{"member": "0.80 nm, of Mo6NP4", "note": "Of the bare film. It has moments in r²SCAN, unlike the bulk in these runs. r²SCAN tends to overestimate a metal's moments, so they may be too large or spurious. Of the bare film. The methods differ by over half on the largest moment, which is part of their spread.", "r²SCAN": 0.385, "PBEsol": 0.464, "RPBE": 0.439, "PBEsol+SOC": 0.471}, {"member": "1.11 nm, of Mo8NP6", "r²SCAN": 0.461, "PBEsol": 0.517, "RPBE": 0.498, "PBEsol+SOC": 0.503}, {"member": "1.75 nm, of Mo12NP10", "r²SCAN": 0.443, "PBEsol": 0.478, "RPBE": 0.459, "PBEsol+SOC": 0.474}, {"member": "3.02 nm, of Mo20NP18", "r²SCAN": 0.509, "PBEsol": 0.534, "RPBE": 0.519, "PBEsol+SOC": 0.523}], "agreement": {"margin": 0.02, "all methods": {"on_each_member's_sign": {"agree": 4, "disagree": 0}, "on_each_pair's_order": {"agree": 3, "disagree": 0, "too_close_to_tell": 3}}, "PBEsol against r²SCAN": {"on_each_member's_sign": {"agree": 4, "disagree": 0}, "on_each_pair's_order": {"agree": 3, "disagree": 0, "too_close_to_tell": 3}, "mean_difference": 0.0488, "mean_absolute_difference_as_percent_of_the_mean_size": 10.8, "mean_absolute_difference_in_changes_between_members_as_percent_of_their_mean_size": 46.9}, "RPBE against r²SCAN": {"on_each_member's_sign": {"agree": 4, "disagree": 0}, "on_each_pair's_order": {"agree": 4, "disagree": 0, "too_close_to_tell": 2}, "mean_difference": 0.0292, "mean_absolute_difference_as_percent_of_the_mean_size": 6.5, "mean_absolute_difference_in_changes_between_members_as_percent_of_their_mean_size": 39.2}, "PBEsol+SOC against r²SCAN": {"on_each_member's_sign": {"agree": 4, "disagree": 0}, "on_each_pair's_order": {"agree": 3, "disagree": 0, "too_close_to_tell": 3}, "mean_difference": 0.0432, "mean_absolute_difference_as_percent_of_the_mean_size": 9.6, "mean_absolute_difference_in_changes_between_members_as_percent_of_their_mean_size": 58.2}}}, {"quantity": "the adsorption energy over half a molecule, in eV", "methods_and_checks": ["Plane-wave DFT in VASP, for perfect, free-standing cuts through the crystal, relaxed in r²SCAN, and scaled to each other method's lattice. The cover has one atom in every 2 repeats of the bare film, or 5.5 per nm². It's perfectly ordered, so it changes the bands but scatters nothing. Its atoms lie 3.2 Å apart, in rows that are 5.6 Å apart and run at 60° to [11-20] and 30° to [1-100]. PBEsol+SOC has spin–orbit coupling. Sizes are nominal. The ballistic conductance counts the open channels at 300 K, and isn't a resistivity. It hasn't been checked against measurements."], "members": [{"member": "0.80 nm, of Mo6NP4", "note": "Of the bare film. It has moments in r²SCAN, unlike the bulk in these runs. r²SCAN tends to overestimate a metal's moments, so they may be too large or spurious. Of the bare film. The methods differ by over half on the largest moment, which is part of their spread.", "r²SCAN": -2.24, "PBEsol": -2.3, "RPBE": -1.79}, {"member": "1.11 nm, of Mo8NP6", "r²SCAN": -2.04, "PBEsol": -2.13, "RPBE": -1.61}, {"member": "1.75 nm, of Mo12NP10", "r²SCAN": -1.96, "PBEsol": -2.05, "RPBE": -1.54}, {"member": "3.02 nm, of Mo20NP18", "r²SCAN": -2.0, "PBEsol": -2.08, "RPBE": -1.57}], "agreement": {"margin": 0.03, "all methods": {"on_each_member's_sign": {"agree": 4, "disagree": 0}, "on_each_pair's_order": {"agree": 5, "disagree": 0, "too_close_to_tell": 1}}, "PBEsol against r²SCAN": {"on_each_member's_sign": {"agree": 4, "disagree": 0}, "on_each_pair's_order": {"agree": 5, "disagree": 0, "too_close_to_tell": 1}, "mean_difference": -0.08, "mean_absolute_difference_as_percent_of_the_mean_size": 3.9, "mean_absolute_difference_in_changes_between_members_as_percent_of_their_mean_size": 11.4}, "RPBE against r²SCAN": {"on_each_member's_sign": {"agree": 4, "disagree": 0}, "on_each_pair's_order": {"agree": 5, "disagree": 0, "too_close_to_tell": 1}, "mean_difference": 0.432, "mean_absolute_difference_as_percent_of_the_mean_size": 21.0, "mean_absolute_difference_in_changes_between_members_as_percent_of_their_mean_size": 10.2}}}]}